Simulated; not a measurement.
{"material": "amorphous Si₆₀Y₄₀ oxide", "family": "silicate, aluminate and oxynitride glasses", "design": {"Al": 0, "Mg": 0, "Sr": 0, "La": 0, "Y": 40, "Sc": 0, "Ta": 0, "Ti": 0, "nitrogen": 0}, "nominal_atomic_percent": {"Si": 21.43, "Y": 14.29, "O": 64.29}, "method": "One small cell of this glass, which a learned potential quenched from the melt. r²SCAN in the DFT code relaxed the atoms without spin, in a cell whose volume the potential had set, and HSE06 was run on the result. A gap lies between a cell's highest filled and lowest empty levels at Γ, so tail and defect states count. The formation energy is from the elements' crystals and O₂ and N₂ molecules, with no correction. The quench is many orders of magnitude faster than any real melt's, and the glass has no hydrogen or pores, so a deposited film may be denser or lighter. This composition may crystallise or unmix when it is really melted.", "check_against_measurements": "None of these values has been checked against measurements.", "atoms_in_the_cell": {"O": 52, "Si": 17, "Y": 12}, "shows_crystalline_order": false, "formation_energy_ev_per_atom": -3.261, "r2scan_gap_ev": 4.764, "hse06_gap_ev": 5.844, "relaxation": {"converged": true, "steps": 7, "energy_change_ev": -0.118, "largest_force_left_ev_per_angstrom": 0.023}, "structure_from_the_learned_potential": {"cubic_cell_side_angstrom": 10.39, "positions_angstrom": {"O": [[4.573, 1.846, 6.315], [1.838, 4.815, 3.844], [6.183, 1.322, 4.254], [9.374, 1.119, 2.322], [9.848, 8.164, 1.941], [2.1, 7.903, 5.733], [5.002, 3.034, 1.097], [6.667, 0.844, 1.37], [8.478, 4.464, 8.362], [8.538, 1.711, 8.405], [0.993, 5.844, 7.718], [0.227, 2.652, 0.391], [4.9, 6.586, 10.367], [10.02, 3.529, 2.942], [6.04, 8.691, 1.219], [2.171, 0.654, 9.818], [4.295, 4.415, 7.024], [5.022, 3.709, 4.448], [9.091, 6.982, 8.34], [6.62, 6.425, 7.655], [3.949, 5.294, 2.188], [0.695, 5.406, 1.472], [3.97, 6.286, 4.756], [6.993, 2.991, 10.006], [3.669, 8.71, 10.205], [4.305, 8.896, 4.417], [0.525, 0.053, 7.142], [9.689, 9.614, 10.232], [9.539, 8.427, 5.457], [2.363, 7.133, 2.841], [1.632, 1.979, 5.289], [1.504, 10.2, 3.88], [7.613, 5.943, 10.226], [0.688, 2.566, 7.558], [7.055, 8.882, 6.511], [7.823, 4.459, 4.773], [7.546, 9.294, 3.803], [7.534, 6.898, 5.055], [7.326, 3.311, 2.103], [9.448, 1.675, 5.487], [5.972, 8.633, 8.919], [2.231, 4.598, 9.816], [1.612, 2.02, 2.479], [3.929, 2.585, 8.759], [9.853, 5.972, 3.856], [7.414, 6.125, 2.653], [6.445, 3.215, 7.487], [1.626, 9.24, 1.226], [4.641, 7.701, 6.751], [3.708, 1.398, 3.869], [3.786, 0.444, 1.39], [0.85, 7.408, 9.992]], "Si": [[6.494, 2.399, 1.064], [4.88, 2.156, 4.74], [0.277, 8.557, 0.595], [3.682, 7.834, 5.41], [0.408, 1.487, 6.314], [7.938, 8.512, 5.163], [5.247, 8.168, 10.313], [0.439, 4.959, 2.983], [0.051, 2.256, 1.947], [4.828, 2.93, 7.497], [8.2, 5.82, 3.984], [7.869, 6.023, 8.667], [2.84, 9.995, 0.434], [6.072, 8.001, 7.447], [3.096, 5.804, 3.441], [2.081, 1.27, 3.901], [7.676, 3.007, 8.559]], "Y": [[5.853, 5.229, 5.7], [2.743, 6.451, 0.604], [6.123, 5.182, 1.293], [2.199, 4.159, 7.602], [5.203, 10.115, 2.945], [0.393, 7.944, 7.321], [3.029, 2.618, 0.367], [0.755, 8.298, 3.825], [8.122, 2.371, 3.993], [0.031, 5.286, 9.69], [8.142, 9.613, 1.654], [0.033, 1.047, 9.141]]}}, "structure_relaxed_by_dft": {"cubic_cell_side_angstrom": 10.39, "positions_angstrom": {"O": [[4.559, 1.843, 6.334], [1.847, 4.815, 3.837], [6.188, 1.304, 4.274], [9.395, 1.101, 2.315], [9.819, 8.155, 1.933], [2.101, 7.89, 5.708], [4.966, 2.988, 1.165], [6.691, 0.855, 1.35], [8.452, 4.511, 8.384], [8.504, 1.77, 8.532], [0.995, 5.871, 7.717], [0.242, 2.659, 0.399], [4.898, 6.579, 10.331], [10.024, 3.516, 2.946], [6.015, 8.686, 1.192], [2.141, 0.641, 9.85], [4.286, 4.397, 7.028], [5.059, 3.692, 4.478], [9.086, 7.044, 8.281], [6.615, 6.441, 7.656], [3.954, 5.285, 2.158], [0.719, 5.399, 1.476], [3.976, 6.269, 4.734], [6.921, 3.143, 10.06], [3.642, 8.692, 10.21], [4.311, 8.874, 4.39], [0.521, 0.046, 7.162], [9.684, 9.593, 10.222], [9.549, 8.458, 5.422], [2.382, 7.134, 2.82], [1.658, 1.982, 5.313], [1.542, 10.211, 3.887], [7.651, 6.062, 10.225], [0.698, 2.567, 7.581], [7.044, 8.887, 6.471], [7.822, 4.431, 4.794], [7.556, 9.285, 3.769], [7.554, 6.89, 5.044], [7.301, 3.318, 2.146], [9.469, 1.654, 5.513], [5.942, 8.653, 8.892], [2.207, 4.582, 9.781], [1.628, 2.023, 2.49], [3.963, 2.575, 8.796], [9.856, 5.957, 3.841], [7.41, 6.085, 2.669], [6.442, 3.199, 7.495], [1.601, 9.211, 1.233], [4.639, 7.682, 6.726], [3.729, 1.408, 3.876], [3.779, 0.407, 1.405], [0.836, 7.388, 9.999]], "Si": [[6.477, 2.416, 1.1], [4.897, 2.142, 4.766], [0.254, 8.536, 0.596], [3.682, 7.824, 5.381], [0.43, 1.484, 6.336], [7.945, 8.503, 5.136], [5.228, 8.162, 10.285], [0.442, 4.943, 2.98], [0.067, 2.248, 1.948], [4.822, 2.921, 7.519], [8.207, 5.784, 3.992], [7.882, 6.084, 8.658], [2.817, 9.975, 0.456], [6.07, 8.013, 7.421], [3.101, 5.801, 3.411], [2.102, 1.282, 3.914], [7.641, 3.067, 8.611]], "Y": [[5.841, 5.213, 5.71], [2.753, 6.434, 0.582], [6.163, 5.176, 1.265], [2.18, 4.176, 7.56], [5.226, 10.124, 2.945], [0.401, 7.965, 7.285], [3.031, 2.58, 0.376], [0.765, 8.327, 3.772], [8.144, 2.335, 4.005], [0.029, 5.275, 9.696], [8.13, 9.606, 1.599], [0.016, 1.05, 9.146]]}}, "run_times": ["a learned potential's quench at 7 K/ps in LAMMPS, 4 melts to a run, 4 runs (398 to 403 atoms): 4,068 to 4,101 s each on 4 vCPUs (AMD EPYC).", "a learned potential's quench of 6 small cells in LAMMPS (81 atoms): 244 s on 4 vCPUs (AMD EPYC).", "r²SCAN relaxation, 6 runs (81 to 84 atoms): 30 to 94 s each on 16 vCPUs (Intel Xeon).", "r²SCAN single point, 6 runs (81 to 84 atoms): 11 to 18 s each on 16 vCPUs (Intel Xeon).", "HSE06 single point, 6 runs (81 to 84 atoms): 16 to 51 s each on 16 vCPUs (Intel Xeon)."]}